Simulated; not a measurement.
{"formula": "As8Se9", "space_group": "R-3m", "property": "dielectric response", "method": {"name": "r²SCAN perturbation theory for the field, and r²SCAN+rVV10 finite displacements for the vibrations, at 0 K", "program": "dft", "known_error": "In our tests against measurements, in r²SCAN, electronic permittivities were typically 5% off (81 crystals)."}, "notes": ["HSE06, or a U, can also open a gap in a crystal that is really a metal, and an insulator's response then doesn't apply to it."], "caution": "The crystal's structure or ground state is in some doubt; see the notes after the results.", "structure": {"cell": {"a": 3.765, "c": 95.658}, "sites": [["As", "6c", 0, 0, 0.1163], ["As", "6c", 0, 0, 0.1735], ["As", "6c", 0, 0, 0.3517], ["As", "6c", 0, 0, 0.4131], ["Se", "3a", 0, 0, 0], ["Se", "6c", 0, 0, 0.0646], ["Se", "6c", 0, 0, 0.2352], ["Se", "6c", 0, 0, 0.2998], ["Se", "6c", 0, 0, 0.465]], "relaxed_in": "r²SCAN+rVV10", "starting_structure": "a guess, made by putting other elements into another crystal's structure, and relaxing or resizing it with learned potentials"}, "values": {"static_permittivity": null, "electronic_permittivity": null, "ionic_permittivity": null, "refractive_index": null, "principal_refractive_indices": null, "birefringence": null, "reflectance_below_the_gap": null, "electronic_polarisability_Å3_per_formula_unit": null, "static_permittivity_tensor": null, "electronic_permittivity_tensor": null, "born_charges_e": null, "infrared_active_frequencies_cm-1": null, "permittivity_that_each_adds": null, "other_optical_frequencies_cm-1": null, "highest_polar_longitudinal_frequency_cm-1": null}, "ground_state": {"method": "r²SCAN+rVV10", "program": "dft", "energy_above_hull_meV_per_atom": 36, "magnetic_order": "none"}, "notes_on_the_results": {"notes": ["No permittivity is given. In r²SCAN+rVV10 the crystal has no gap, so it screens a steady field completely.", "The crystal has no gap in r²SCAN+rVV10, and a separate run found one of 0.09 eV in HSE06.", "The remaining notes are on the crystal's structure and ground state.", "Another structure of this formula, one built by analogy with a form of As₈S₉, in space group P2/c, made of separate As₄Se₄ and As₄Se₅ groups, lies 14 meV per atom below the crystal.", "The ground state's bands, in r²SCAN+rVV10, touch or overlap only slightly, and that functional can close a real gap."]}}